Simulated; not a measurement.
{"formula": "Ca3Gd4O9", "space_group": "R3", "property": "phonon spectrum", "method": {"name": "harmonic phonons by finite displacements in r²SCAN", "program": "The DFT code for the forces and phonopy 4.13 for the interpolation, with our own scripts for the force constants and sums", "known_error": "In our tests of r²SCAN on magnetic insulators, mostly with a U, the highest optical frequency at Γ, without any longitudinal shift, was typically 1% from the measured one and at worst 35% (17 crystals), and the entropy, which lacks the spins' part, up to 22% too low (4)."}, "notes": ["The force constants are from frozen waves at 4 distinct wavevectors, on a superlattice that is at least 11 Å across.", "The LO–TO splitting is from Born charges and ε∞ found by perturbation theory with PBEsol, on the crystal as relaxed in PBEsol, so the longitudinal modes and the highest frequency are less sure than the rest.", "The sums over the modes are given whether or not the crystal survives to each temperature, and leave out anharmonicity, thermal expansion and the spins' part.", "An instability between the calculated wavevectors could be missed, as could a weak one to a uniform strain.", "The Debye temperature is that of a Debye spectrum with the same mean frequency, and can lie far from the usual one, which rests on the sound waves.", "The dispersion's lines are in the reciprocal axes of the conventional cell, and run from Γ up to the wave that doubles the primitive cell. A point with * is interpolated, which is least sure for the lowest branches, and can make a real mode imaginary. At ζ = 0 the longitudinal modes have their shift for that direction.", "Wavevectors q are in the reciprocal axes of the conventional cell.", "The remaining notes are on the crystal's structure and ground state.", "The gap in r²SCAN is typically 20 to 30% too narrow, by our tests.", "r²SCAN can choose the wrong magnetic order, or give one to a crystal that really has none."], "caution": "The crystal's structure or ground state is in some doubt; see the notes after the results.", "structure": {"cell": {"a": 5.839, "c": 25.449}, "sites": [["Ca", "3a", 0, 0, 0], ["Ca", "3a", 0, 0, 0.1812], ["Ca", "3a", 0, 0, 0.5652], ["Gd", "3a", 0, 0, 0.3083], ["Gd", "3a", 0, 0, 0.4352], ["Gd", "3a", 0, 0, 0.7425], ["Gd", "3a", 0, 0, 0.8732], ["O", "9b", 0.023, 0.6506, 0.0372], ["O", "9b", 0.0411, 0.3372, 0.9236], ["O", "9b", 0.0436, 0.7079, 0.485]], "relaxed_in": "r²SCAN", "starting_structure": "a guess, made by putting other elements into a known structure and scaling its cell"}, "values": {"has_imaginary_modes": false, "highest_frequency_cm-1": 643, "optical_frequencies_at_gamma_cm-1": [63, 63, 81, 81, 88, 119, 119, 126, 130, 130, 141, 164, 181, 181, 193, 204, 222, 222, 229, 229, 231, 270, 270, 275, 275, 275, 305, 338, 338, 353, 353, 360, 383, 383, 407, 414, 414, 416, 458, 458, 474, 474, 500, 597, 642], "frequencies_at_zone_boundary_cm-1": {"q = (0, 0, 3/2)": [31, 31, 50, 50, 87, 95, 95, 103, 103, 107, 117, 125, 138, 138, 144, 185, 185, 196, 212, 212, 241, 241, 246, 259, 259, 279, 279, 291, 303, 315, 343, 343, 348, 348, 362, 384, 384, 410, 415, 415, 443, 452, 452, 478, 478, 588, 626, 640], "q = (0, 1/2, 1)": [61, 68, 75, 83, 86, 88, 99, 107, 113, 115, 124, 128, 135, 143, 146, 159, 175, 183, 191, 203, 214, 223, 231, 242, 247, 255, 277, 289, 301, 315, 322, 332, 343, 346, 363, 376, 383, 421, 429, 440, 443, 457, 473, 481, 534, 566, 609, 620], "q = (1/2, 0, 1/2)": [62, 69, 74, 78, 84, 87, 94, 104, 108, 115, 116, 129, 132, 149, 158, 169, 172, 186, 188, 201, 205, 215, 239, 244, 252, 261, 275, 295, 301, 307, 323, 335, 340, 349, 364, 379, 386, 413, 425, 438, 442, 458, 470, 483, 539, 573, 611, 617]}, "dispersion_cm-1": {"(ζ, 0, 0)": {"ζ = 0": [0, 0, 0, 63, 75, 81, 82, 88, 119, 126, 128, 130, 141, 152, 164, 181, 183, 193, 204, 222, 222, 229, 229, 231, 270, 272, 275, 275, 281, 305, 338, 351, 353, 360, 374, 383, 401, 407, 414, 416, 444, 458, 473, 474, 500, 586, 597, 642], "ζ = 3/4*": [47, 62, 66, 77, 81, 88, 95, 100, 106, 113, 122, 125, 142, 149, 159, 168, 180, 193, 199, 204, 215, 231, 244, 247, 257, 266, 269, 289, 299, 305, 326, 339, 345, 359, 369, 378, 391, 407, 419, 432, 447, 459, 465, 480, 507, 580, 613, 629], "ζ = 3/2": [61, 68, 75, 83, 86, 88, 99, 107, 113, 115, 124, 128, 135, 143, 146, 159, 175, 183, 191, 203, 214, 223, 231, 242, 247, 255, 277, 289, 301, 315, 322, 332, 343, 346, 363, 376, 383, 421, 429, 440, 443, 457, 473, 481, 534, 566, 609, 620]}, "(ζ, ζ, 0)": {"ζ = 0": [0, 0, 0, 63, 75, 81, 82, 88, 119, 126, 128, 130, 141, 152, 164, 181, 183, 193, 204, 222, 222, 229, 229, 231, 270, 272, 275, 275, 281, 305, 338, 351, 353, 360, 374, 383, 401, 407, 414, 416, 444, 458, 473, 474, 500, 586, 597, 642], "ζ = 1/3*": [51, 71, 74, 82, 87, 89, 96, 100, 105, 109, 118, 129, 135, 140, 149, 162, 174, 183, 196, 203, 212, 234, 241, 246, 255, 256, 262, 279, 307, 309, 321, 333, 346, 354, 358, 361, 383, 417, 431, 439, 446, 458, 474, 476, 546, 567, 613, 615], "ζ = 1/2": [61, 68, 75, 83, 86, 88, 99, 107, 113, 115, 124, 128, 135, 143, 146, 159, 175, 183, 191, 203, 214, 223, 231, 242, 247, 255, 277, 289, 301, 315, 322, 332, 343, 346, 363, 376, 383, 421, 429, 440, 443, 457, 473, 481, 534, 566, 609, 620]}, "(0, 0, ζ)": {"ζ = 0": [0, 0, 0, 63, 63, 81, 81, 88, 119, 119, 130, 130, 132, 141, 169, 181, 181, 203, 222, 222, 226, 229, 229, 270, 270, 273, 275, 275, 302, 338, 338, 338, 353, 353, 360, 383, 383, 407, 414, 414, 439, 458, 458, 474, 474, 585, 615, 643], "ζ = 3/4*": [21, 22, 50, 61, 61, 86, 88, 90, 110, 112, 126, 135, 135, 138, 160, 180, 187, 195, 212, 219, 233, 238, 239, 262, 265, 277, 278, 279, 305, 326, 339, 341, 349, 353, 362, 384, 384, 408, 413, 416, 441, 453, 456, 476, 476, 587, 620, 642], "ζ = 3/2": [31, 31, 50, 50, 87, 95, 95, 103, 103, 107, 117, 125, 138, 138, 144, 185, 185, 196, 212, 212, 241, 241, 246, 259, 259, 279, 279, 291, 303, 315, 343, 343, 348, 348, 362, 384, 384, 410, 415, 415, 443, 452, 452, 478, 478, 588, 626, 640]}}, "density_of_states": {"bin_width_cm-1": 40, "percent_of_modes": [1, 8, 13, 10, 8, 8, 9, 6, 8, 6, 6, 8, 1, 1, 2, 4, 0]}, "mean_frequency_cm-1": 271, "mean_frequency_by_element_cm-1": {"Ca": 208, "Gd": 141, "O": 350}, "debye_temperature_of_the_mean_frequency_K": 520, "widest_gap_cm-1": 20, "branch_groups": [{"branches": 45, "range_cm-1": [0, 546], "kinetic_energy_percent": {"O": 54, "Gd": 27, "Ca": 20}}, {"branches": 1, "range_cm-1": [566, 588], "kinetic_energy_percent": {"O": 95}}, {"branches": 2, "range_cm-1": [597, 643], "kinetic_energy_percent": {"O": 95}}], "zero_point_energy_meV_per_atom": 50.4, "vibrational_free_energy_meV_per_atom": {"50 K": 50, "100 K": 48, "200 K": 35, "298 K": 13, "600 K": -94, "1000 K": -292}, "vibrational_entropy_J_per_K_mol_atoms": {"50 K": 2.3, "100 K": 7.4, "200 K": 17.4, "298 K": 25.2, "600 K": 41.1, "1000 K": 53.5}, "isochoric_heat_capacity_J_per_K_mol_atoms": {"50 K": 4.6, "100 K": 10.7, "200 K": 18.0, "298 K": 21.1, "600 K": 23.8, "1000 K": 24.5}, "isochoric_specific_heat_at_298_K_J_per_g_K": 0.378, "mean_on_site_force_constant_N_per_m": {"Ca": 122, "Gd": 249, "O": 136}, "rms_displacement_along_one_axis_at_298_K_Å": {"Ca": 0.099, "Gd": 0.075, "O": 0.113}, "rms_displacement_along_one_axis_at_0_K_Å": {"Ca": 0.051, "Gd": 0.032, "O": 0.064}, "rms_displacement_by_axis_at_298_K_Å": {"Ca": {"c": 0.11, "perpendicular to c": 0.093}, "Gd": {"c": 0.074, "perpendicular to c": 0.075}, "O": {"c": 0.128, "perpendicular to c": 0.104}}}, "ground_state": {"method": "r²SCAN", "program": "dft", "energy_above_hull_meV_per_atom": 143, "magnetic_order": "antiferromagnetic", "kind_of_order_is_decided_in_this_method": false}, "notes_on_the_results": {"notes": ["The optical frequencies at Γ are without the shift of the longitudinal modes, which takes none above the highest.", "The zone's boundary is listed only where a wave doubles the cell. The softest mode there has 55% of its kinetic energy on Gd, 32% on O and 13% on Ca, and moves the atoms mostly perpendicular to c. O moves furthest.", "The forces are those of its calculated antiferromagnetic order at 0 K.", "The remaining notes are on the crystal's structure and ground state.", "The crystal's relaxation moved far from the starting structure.", "The magnetic order is undecided, since the lowest states are too close to rank with confidence.", "The gap depends on the order: in r²SCAN and on the same k-points, another state, with a net moment of 14.0 μB per formula unit, has a gap that is 0.17 eV narrower."]}, "run_times": {"this_property": ["r²SCAN single point, 145 runs (spin-polarised): from 19 s (32 atoms, 32 k-points) to 97 s (64 atoms, 16 k-points) on 16 vCPUs (AMD EPYC), summing to 2.2 h.", "PBEsol single point (32 atoms, 25 k-points, spin-polarised): 25 s on 4 vCPUs (AMD EPYC).", "PBEsol single point (32 atoms, 98 k-points, spin-polarised): 25 s on 16 vCPUs (AMD EPYC).", "PBEsol relaxation (32 atoms, 25 k-points, spin-polarised, 7 steps): 20 s on 16 vCPUs (AMD EPYC).", "PBEsol single point with band energies, 2 runs (32 atoms, 98 k-points, spin-polarised): 54 s (bands at 25 k-points) and 56 s (bands at 27 k-points) on 16 vCPUs (AMD EPYC).", "PBEsol DFPT permittivity and Born charges with their ground state (32 atoms, 49 k-points, 64-point k-mesh for the field's response in a reduced basis, spin-polarised): 13 min on 16 vCPUs (AMD EPYC).", "phonopy, phonon spectrum and thermal properties from given force constants (16 atoms): 7 s on 4 vCPUs (AMD EPYC).", "phonopy, phonon density of states from given force constants (16 atoms): 4 s on 4 vCPUs (AMD EPYC).", "phonopy, phonon dispersion from given force constants (16 atoms): 2 s on 4 vCPUs (AMD EPYC).", "Together these used 40 vCPU-hours."]}}